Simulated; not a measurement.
{"formula": "Y2Ga2Te", "space_group": "R-3m", "property": "plasma frequency and Fermi velocity", "method": {"name": "r²SCAN", "program": "The DFT code and BoltzTraP2 26.3.1", "known_error": "In our tests on 28 metals, its plasma frequencies missed the measured ones by 13% in the median and were mostly too high, most of all in the magnets Fe and FeSn, at 1.7 and 2.6 times the measured."}, "notes": ["BoltzTraP2 interpolated the bands from 213 irreducible k-points. The sums over the Fermi surface are at 300 K, without spin–orbit coupling. The plasma frequency is Drude's, unscreened. All electrons are taken to have one mean free path λ, which isn't calculated. Correlations that make electrons heavier are left out."], "structure": {"cell": {"a": 4.189, "c": 24.037}, "sites": [["Y", "6c", 0, 0, 0.4158], ["Ga", "6c", 0, 0, 0.1798], ["Te", "3a", 0, 0, 0]], "relaxed_in": "r²SCAN", "starting_structure": "a guess, made by putting other elements into another crystal's structure, and relaxing or resizing it with learned potentials"}, "values": {"plasma_frequency_eV": 2.39, "rms_fermi_velocity_1e5_m_per_s": 5.87, "resistivity_times_mean_free_path_1e-16_ohm_m2": 52.1, "lowest_plasma_frequency_eV": 2.38, "highest_plasma_frequency_eV": 2.39, "resistivity_times_mean_free_path_along_best_axis_1e-16_ohm_m2": 52.0, "resistivity_times_mean_free_path_along_worst_axis_1e-16_ohm_m2": 52.1}, "ground_state": {"method": "r²SCAN", "program": "dft", "energy_above_hull_meV_per_atom": 0, "magnetic_order": "none"}, "notes_on_the_results": {"notes": ["The plasma frequency is 2.38 eV in the ab plane and 2.39 along c, with a root mean square of 2.39. On their own k-mesh, these sums have 0.15 states per eV and atom at the Fermi level.", "The resistivity times λ is 52.0 × 10⁻¹⁶ Ω m² in the ab plane and 52.1 along c, with a harmonic mean of 52.1."]}, "run_times": {"this_property": ["r²SCAN single point with band energies, 3 runs (5 atoms, 400 k-points): from 10 s (bands at 80 k-points) to 24 s (bands at 320 k-points) on 4 vCPUs (AMD EPYC), summing to 51 s.", "BoltzTraP2, band interpolation and Boltzmann transport, 2 runs (5 atoms, 4 bands): 4 s (80 irreducible k-points) and 4 s (213 irreducible k-points) on 4 vCPUs (AMD EPYC).", "Together these used 3.9 vCPU-minutes."]}}